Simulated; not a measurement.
{"series": "Clusters of 4 atoms on Cu(111)", "what_changes": "the metal", "about": "These values are gathered from the members' own records, and the series may have further members that aren't given here. A pair of members is compared in the methods that have both. The methods disagree on it if two put it in opposite orders, each by more than any stated margin, and it's otherwise too close to tell if one is within that margin. Signs are counted likewise. A percentage is null where the mean size is within the margin. Agreement between methods doesn't show that they're right.", "quantities": [{"quantity": "heaped less flat, for the whole cluster (positive if flat is lower), in eV", "methods_and_checks": ["Slab DFT in our DFT code, on the lowest flat and heaped clusters that a search with learned potentials and DFT found. Each semilocal method relaxed those, and any hybrid's or VASP's values are single points. A positive binding is a gain. One that breaks or much stretches a bond of the slab counts as reacted, and is used only where no other was found, or where most clusters react. A cluster is heaped if an atom sits on top of others, or stands over 1.2 Å above one and clearly further from the slab, so an upright one counts. Any other is called flat, and can be tilted, puckered or even three-dimensional. Either may be a saddle. This method missed our own marks against measurements. In r²SCAN+rVV10, dimers' binding on metals had a median error of 47% (0.09 eV; always guessing the measured median gives 34%), too strong in 6 of 14, with the right sign in 10 of 11 changes over 0.1 eV. Lone atoms' binding, nearly all on metals, had a median error of 26% (0.53 eV; always guessing the measured median gives 15%), too strong in 21 of 26, with the right sign in 48 of 62 changes over 0.1 eV. Whether the flat cluster of six is the lower gave the observed wetting in 50 of 59 pairs, and wrongly said 'wets' in 9 and 'does not wet' in 0, while guessing that metals alone are wetted gets 50. No nitride, silica or passivated face was among these. The search can miss a form's lowest cluster, and the slab, its mesh or a sheet's cell can be too small. A search of twice the effort from another seed, on 25 random pairs whose surface mostly stays intact, ended over 0.1 eV lower for 8 of 129 structures and as much higher for 1 (by at most 1.2 eV, or 11% of that one's binding against free atoms). It found 6 forms that the first hadn't, and missed 3. With a denser mesh (and a metal one layer thicker) or a wider sheet, the binding per atom of 12 clusters of four against free atoms moved by at most 0.09 eV (2%). Heaped less flat moved by at most 0.11 eV (10% of its mean size), but for one case whose new search missed the lowest heap, by 2.0 eV."], "members": [{"member": "Ag", "r²SCAN+rVV10": 0.74, "RPBE": 0.35, "PBEsol": 0.66}, {"member": "Al", "note": "Its own record lists doubts.", "r²SCAN+rVV10": 0.71, "RPBE": 0.5, "PBEsol": 0.72}, {"member": "Au", "note": "Its own record lists doubts.", "r²SCAN+rVV10": 0.77, "RPBE": 0.44, "PBEsol": 0.72}, {"member": "Bi", "note": "Its own record lists doubts.", "r²SCAN+rVV10": 2.29, "RPBE": 1.6, "PBEsol": 2.03}, {"member": "Co", "r²SCAN+rVV10": 0.67, "RPBE": 0.36}, {"member": "Cu", "r²SCAN+rVV10": 0.76, "RPBE": 0.43, "PBEsol": 0.72}, {"member": "Fe", "r²SCAN+rVV10": 0.56, "RPBE": 0.32}, {"member": "Ir", "note": "Its own record lists doubts.", "r²SCAN+rVV10": 1.86, "RPBE": 1.42, "PBEsol": 1.7}, {"member": "Mg", "note": "Its own record lists doubts.", "r²SCAN+rVV10": 1.02, "RPBE": 0.64, "PBEsol": 0.96}, {"member": "Mn", "r²SCAN+rVV10": 1.05, "RPBE": 0.67, "PBEsol": 0.96}, {"member": "Mo", "r²SCAN+rVV10": 1.31, "RPBE": 0.91, "PBEsol": 1.29}, {"member": "Nb", "note": "Its own record lists doubts.", "r²SCAN+rVV10": 1.21, "RPBE": 0.81, "PBEsol": 1.22}, {"member": "Ni", "r²SCAN+rVV10": 0.42, "RPBE": 0.27}, {"member": "Pd", "note": "Its own record lists doubts.", "r²SCAN+rVV10": 1.54, "RPBE": 1.1, "PBEsol": 1.4}, {"member": "Pt", "note": "Its own record lists doubts.", "r²SCAN+rVV10": 1.33, "RPBE": 0.98, "PBEsol": 1.15}, {"member": "Re", "r²SCAN+rVV10": 1.78, "RPBE": 1.31, "PBEsol": 1.67}, {"member": "Rh", "r²SCAN+rVV10": 1.59, "RPBE": 1.12, "PBEsol": 1.41}, {"member": "Ru", "r²SCAN+rVV10": 1.75, "RPBE": 1.77}, {"member": "Sn", "note": "Its own record lists doubts.", "r²SCAN+rVV10": 1.1, "RPBE": 0.79, "PBEsol": 1.07}, {"member": "Ta", "note": "Its own record lists doubts.", "r²SCAN+rVV10": 0.66, "RPBE": 0.25, "PBEsol": 0.66}, {"member": "Ti", "r²SCAN+rVV10": 0.9, "RPBE": 0.48, "PBEsol": 0.86}, {"member": "W", "note": "A reacted structure lies 0.8 eV lower in r²SCAN+rVV10. Its own record lists doubts.", "r²SCAN+rVV10": 0.85, "RPBE": 0.49, "PBEsol": 0.88}, {"member": "Zn", "note": "Its own record lists doubts.", "r²SCAN+rVV10": 0.35, "RPBE": 0.12, "PBEsol": 0.36}], "agreement": {"margin": 0.05, "RPBE against r²SCAN+rVV10": {"on_each_member's_sign": {"agree": 23, "disagree": 0}, "on_each_pair's_order": {"agree": 224, "disagree": 4, "too_close_to_tell": 25}, "mean_difference": -0.352, "mean_absolute_difference_as_percent_of_the_mean_size": 32.2, "mean_absolute_difference_in_changes_between_members_as_percent_of_their_mean_size": 24.6}, "PBEsol against r²SCAN+rVV10": {"on_each_member's_sign": {"agree": 19, "disagree": 0}, "on_each_pair's_order": {"agree": 156, "disagree": 1, "too_close_to_tell": 14}, "mean_difference": -0.0726, "mean_absolute_difference_as_percent_of_the_mean_size": 6.9, "mean_absolute_difference_in_changes_between_members_as_percent_of_their_mean_size": 16.3}}}, {"quantity": "binding per atom, against lone adatoms, in eV", "methods_and_checks": ["Slab DFT in our DFT code, on the lowest flat and heaped clusters that a search with learned potentials and DFT found. Each semilocal method relaxed those, and any hybrid's or VASP's values are single points. A positive binding is a gain. One that breaks or much stretches a bond of the slab counts as reacted, and is used only where no other was found, or where most clusters react. A cluster is heaped if an atom sits on top of others, or stands over 1.2 Å above one and clearly further from the slab, so an upright one counts. Any other is called flat, and can be tilted, puckered or even three-dimensional. Either may be a saddle. This method missed our own marks against measurements. In r²SCAN+rVV10, dimers' binding on metals had a median error of 47% (0.09 eV; always guessing the measured median gives 34%), too strong in 6 of 14, with the right sign in 10 of 11 changes over 0.1 eV. Lone atoms' binding, nearly all on metals, had a median error of 26% (0.53 eV; always guessing the measured median gives 15%), too strong in 21 of 26, with the right sign in 48 of 62 changes over 0.1 eV. Whether the flat cluster of six is the lower gave the observed wetting in 50 of 59 pairs, and wrongly said 'wets' in 9 and 'does not wet' in 0, while guessing that metals alone are wetted gets 50. No nitride, silica or passivated face was among these. The search can miss a form's lowest cluster, and the slab, its mesh or a sheet's cell can be too small. A search of twice the effort from another seed, on 25 random pairs whose surface mostly stays intact, ended over 0.1 eV lower for 8 of 129 structures and as much higher for 1 (by at most 1.2 eV, or 11% of that one's binding against free atoms). It found 6 forms that the first hadn't, and missed 3. With a denser mesh (and a metal one layer thicker) or a wider sheet, the binding per atom of 12 clusters of four against free atoms moved by at most 0.09 eV (2%). Heaped less flat moved by at most 0.11 eV (10% of its mean size), but for one case whose new search missed the lowest heap, by 2.0 eV."], "members": [{"member": "Ag", "r²SCAN+rVV10": 0.14, "RPBE": 0.03, "PBEsol": 0.16}, {"member": "Al", "note": "Its own record lists doubts.", "r²SCAN+rVV10": 0.34, "RPBE": 0.34, "PBEsol": 0.33}, {"member": "Au", "note": "Its own record lists doubts.", "r²SCAN+rVV10": 0.14, "RPBE": 0.01, "PBEsol": 0.17}, {"member": "Bi", "note": "Its own record lists doubts.", "r²SCAN+rVV10": 0.29, "RPBE": 0.25, "PBEsol": 0.32}, {"member": "Co", "r²SCAN+rVV10": 0.47, "RPBE": 0.65}, {"member": "Cu", "r²SCAN+rVV10": 0.31, "RPBE": 0.21, "PBEsol": 0.33}, {"member": "Fe", "r²SCAN+rVV10": 0.6, "RPBE": 0.72}, {"member": "In", "r²SCAN+rVV10": 0.05, "RPBE": -0.02, "PBEsol": 0.07}, {"member": "Ir", "note": "Its own record lists doubts.", "r²SCAN+rVV10": 1.52, "RPBE": 1.28, "PBEsol": 1.49}, {"member": "Mg", "note": "Its own record lists doubts.", "r²SCAN+rVV10": -0.07, "RPBE": -0.02, "PBEsol": -0.06}, {"member": "Mn", "r²SCAN+rVV10": 0.15, "RPBE": 0.24, "PBEsol": 0.33}, {"member": "Mo", "r²SCAN+rVV10": 1.42, "RPBE": 1.72, "PBEsol": 2.21}, {"member": "Nb", "note": "Its own record lists doubts.", "r²SCAN+rVV10": 1.76, "RPBE": 1.89, "PBEsol": 2.15}, {"member": "Ni", "r²SCAN+rVV10": 0.58, "RPBE": 0.56}, {"member": "Pd", "note": "Its own record lists doubts.", "r²SCAN+rVV10": 0.38, "RPBE": 0.26, "PBEsol": 0.41}, {"member": "Pt", "note": "Its own record lists doubts.", "r²SCAN+rVV10": 0.5, "RPBE": 0.35, "PBEsol": 0.53}, {"member": "Re", "r²SCAN+rVV10": 2.25, "RPBE": 2.37, "PBEsol": 2.86}, {"member": "Rh", "r²SCAN+rVV10": 1.0, "RPBE": 0.84, "PBEsol": 1.02}, {"member": "Ru", "r²SCAN+rVV10": 1.32, "RPBE": 1.48, "PBEsol": 1.84}, {"member": "Sb", "r²SCAN+rVV10": 0.28, "RPBE": 0.26, "PBEsol": 0.33}, {"member": "Sn", "note": "Its own record lists doubts.", "r²SCAN+rVV10": 0.36, "RPBE": 0.32, "PBEsol": 0.38}, {"member": "Ta", "note": "Its own record lists doubts.", "r²SCAN+rVV10": 2.09, "RPBE": 2.12, "PBEsol": 2.28}, {"member": "Ti", "r²SCAN+rVV10": 0.47, "RPBE": 0.75, "PBEsol": 0.89}, {"member": "W", "note": "A reacted structure lies 0.8 eV lower in r²SCAN+rVV10. Its own record lists doubts.", "r²SCAN+rVV10": 2.45, "RPBE": 2.49, "PBEsol": 2.9}, {"member": "Zn", "note": "Its own record lists doubts.", "r²SCAN+rVV10": 0.06, "RPBE": -0.01, "PBEsol": 0.07}], "agreement": {"margin": 0.04, "RPBE against r²SCAN+rVV10": {"on_each_member's_sign": {"agree": 20, "disagree": 0, "too_close_to_tell": 5}, "on_each_pair's_order": {"agree": 266, "disagree": 4, "too_close_to_tell": 30}, "mean_difference": 0.0092, "mean_absolute_difference_as_percent_of_the_mean_size": 14.6, "mean_absolute_difference_in_changes_between_members_as_percent_of_their_mean_size": 19.7}, "PBEsol against r²SCAN+rVV10": {"on_each_member's_sign": {"agree": 22, "disagree": 0}, "on_each_pair's_order": {"agree": 209, "disagree": 3, "too_close_to_tell": 19}, "mean_difference": 0.173, "mean_absolute_difference_as_percent_of_the_mean_size": 22.4, "mean_absolute_difference_in_changes_between_members_as_percent_of_their_mean_size": 28.0}}}, {"quantity": "energy per atom over the bulk metal, in eV", "methods_and_checks": ["Slab DFT in our DFT code, on the lowest flat and heaped clusters that a search with learned potentials and DFT found. Each semilocal method relaxed those, and any hybrid's or VASP's values are single points. A positive binding is a gain. One that breaks or much stretches a bond of the slab counts as reacted, and is used only where no other was found, or where most clusters react. A cluster is heaped if an atom sits on top of others, or stands over 1.2 Å above one and clearly further from the slab, so an upright one counts. Any other is called flat, and can be tilted, puckered or even three-dimensional. Either may be a saddle. This method missed our own marks against measurements. In r²SCAN+rVV10, dimers' binding on metals had a median error of 47% (0.09 eV; always guessing the measured median gives 34%), too strong in 6 of 14, with the right sign in 10 of 11 changes over 0.1 eV. Lone atoms' binding, nearly all on metals, had a median error of 26% (0.53 eV; always guessing the measured median gives 15%), too strong in 21 of 26, with the right sign in 48 of 62 changes over 0.1 eV. Whether the flat cluster of six is the lower gave the observed wetting in 50 of 59 pairs, and wrongly said 'wets' in 9 and 'does not wet' in 0, while guessing that metals alone are wetted gets 50. No nitride, silica or passivated face was among these. The search can miss a form's lowest cluster, and the slab, its mesh or a sheet's cell can be too small. A search of twice the effort from another seed, on 25 random pairs whose surface mostly stays intact, ended over 0.1 eV lower for 8 of 129 structures and as much higher for 1 (by at most 1.2 eV, or 11% of that one's binding against free atoms). It found 6 forms that the first hadn't, and missed 3. With a denser mesh (and a metal one layer thicker) or a wider sheet, the binding per atom of 12 clusters of four against free atoms moved by at most 0.09 eV (2%). Heaped less flat moved by at most 0.11 eV (10% of its mean size), but for one case whose new search missed the lowest heap, by 2.0 eV."], "members": [{"member": "Ag", "r²SCAN+rVV10": 0.3, "RPBE": 0.14, "PBEsol": 0.3}, {"member": "Al", "note": "Its own record lists doubts.", "r²SCAN+rVV10": 0.07, "RPBE": 0.18, "PBEsol": 0.09}, {"member": "Au", "note": "Its own record lists doubts.", "r²SCAN+rVV10": 0.22, "RPBE": 0.0, "PBEsol": 0.24}, {"member": "Co", "r²SCAN+rVV10": 1.29, "RPBE": 1.3}, {"member": "Cu", "r²SCAN+rVV10": 0.64, "RPBE": 0.49, "PBEsol": 0.63}, {"member": "Fe", "r²SCAN+rVV10": 1.26, "RPBE": 1.19}, {"member": "Ir", "note": "Its own record lists doubts.", "r²SCAN+rVV10": 1.87, "RPBE": 1.66, "PBEsol": 1.99}, {"member": "Mg", "note": "Its own record lists doubts.", "r²SCAN+rVV10": -0.17, "RPBE": 0.01, "PBEsol": -0.17}, {"member": "Mo", "r²SCAN+rVV10": 2.03, "RPBE": 1.89, "PBEsol": 2.05}, {"member": "Nb", "note": "Its own record lists doubts.", "r²SCAN+rVV10": 1.58, "RPBE": 1.53, "PBEsol": 1.6}, {"member": "Ni", "r²SCAN+rVV10": 1.13, "RPBE": 0.99}, {"member": "Pd", "note": "Its own record lists doubts.", "r²SCAN+rVV10": 0.51, "RPBE": 0.31, "PBEsol": 0.56}, {"member": "Pt", "note": "Its own record lists doubts.", "r²SCAN+rVV10": 0.88, "RPBE": 0.65, "PBEsol": 0.97}, {"member": "Re", "r²SCAN+rVV10": 2.58, "RPBE": 2.39, "PBEsol": 2.6}, {"member": "Rh", "r²SCAN+rVV10": 1.32, "RPBE": 1.16, "PBEsol": 1.48}, {"member": "Ru", "r²SCAN+rVV10": 1.9, "RPBE": 1.76, "PBEsol": 2.06}, {"member": "Ta", "note": "Its own record lists doubts.", "r²SCAN+rVV10": 2.13, "RPBE": 2.02, "PBEsol": 2.07}, {"member": "Ti", "r²SCAN+rVV10": 1.0, "RPBE": 1.11, "PBEsol": 1.09}, {"member": "W", "note": "A reacted structure lies 0.8 eV lower in r²SCAN+rVV10. Its own record lists doubts.", "r²SCAN+rVV10": 2.76, "RPBE": 2.54, "PBEsol": 2.67}, {"member": "Zn", "note": "Its own record lists doubts.", "r²SCAN+rVV10": 0.1, "RPBE": 0.03, "PBEsol": 0.1}], "agreement": {"margin": 0.04, "RPBE against r²SCAN+rVV10": {"on_each_member's_sign": {"agree": 17, "disagree": 0, "too_close_to_tell": 3}, "on_each_pair's_order": {"agree": 179, "disagree": 2, "too_close_to_tell": 9}, "mean_difference": -0.102, "mean_absolute_difference_as_percent_of_the_mean_size": 12.1, "mean_absolute_difference_in_changes_between_members_as_percent_of_their_mean_size": 12.9}, "PBEsol against r²SCAN+rVV10": {"on_each_member's_sign": {"agree": 17, "disagree": 0}, "on_each_pair's_order": {"agree": 131, "disagree": 0, "too_close_to_tell": 5}, "mean_difference": 0.0359, "mean_absolute_difference_as_percent_of_the_mean_size": 4.6, "mean_absolute_difference_in_changes_between_members_as_percent_of_their_mean_size": 7.0}}}]}